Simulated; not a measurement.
{"material": "R-3c Fe₂O₃(0001) on R-3c Cr₂O₃(0001)", "family": "junctions of semiconductors and insulators", "design": {"substrate": "Cr2O3", "film": "Fe2O3", "fit": 1}, "method": "One abrupt interface between two stoichiometric slabs in vacuum, at 0 K, with the film strained to the substrate. Indices are on the axes of each space group's standard setting. Each crystal was relaxed beforehand in r²SCAN+rVV10 in VASP. The learned potential PET-MAD ranked its faces and endings, and with D3 chose the arrangement, and but for magnetic metals and some other magnets set the film's thinning and inner displacements and each slab's far face, which DFT holds as they are. r²SCAN+rVV10 in our DFT code (PAW, 480 eV, dipole correction) relaxed up to 6 Å on each side of the interface, and the same atoms of each slab alone, for up to three pairs of endings. The values are those of the pair with the highest work of separation less the cost of its two cuts, which is the potential's less what the bare slabs gain in DFT. Band edges are those of the unstrained bulk crystals in HSE06, plus any spin–orbit shift from r²SCAN in VASP, lined up by the atoms' potentials in each slab's middle, and followed to the interface along any field there.", "check_against_measurements": {"summary": "The valence offsets were compared with published measurements on 103 pairs, whatever face was measured, and the conduction offsets on 40, many of them derived from measured gaps. They were 0.91 and 0.93 eV off (root mean square). Half of the valence offsets were within 0.38 eV, but 19 missed by over 1 eV, and the worst by 3.9 eV. Sorted afterwards, those with a face that is said to be made neutral by a partly filled plane, or with a warning of a field, did no better than predicting no change, and those with a gap of over 6 eV were about 1.2 eV off. The work and the dipole are unchecked. About a fifth of the library was added after this comparison: most of its magnets, ordered alloys and semimetals, every crystal of over 24 atoms, and those with Pr, Nd or a noble gas.", "properties": {"valence offset": {"bar": "missed, with a mean error in a change of 0.92 eV, against a bar of 0.35 and 1.76 for predicting no change", "least_change_taken_as_resolved": "0.95 eV"}, "conduction offset": {"bar": "missed, with a mean error in a change of 0.70 eV, against a bar of 0.35 and 1.42 for predicting no change", "least_change_taken_as_resolved": "0.95 eV"}}}, "known_limit": "Our DFT code often warns that a k-mesh, which is shifted off Γ, lacks the crystal's symmetry. For 107 bulk crystals with that warning, the HSE06 gaps were within 0.1 eV of VASP's. Its effect on the slabs is untested.", "warnings": ["HSE06 can miss a magnet's gap by over 1 eV. It makes those of iron(III)'s and chromium(III)'s oxides too wide, and those of manganese(II)'s compounds too narrow.", "Only one relative direction of the two magnets' spins was tried.", "Nothing tests how far the two crystals would react in time, or whether this interface could be grown. Other faces, endings or oxygen contents can give very different values."], "substrate": {"formula": "Cr2O3", "space_group": "R-3c", "lattice_lengths_A": [4.943, 4.943, 13.626], "face": "(0001)", "cells_in_the_ending": 1, "outer_planes_before_relaxing": "Cr, O₃ at 0.9 Å, Cr at 1.9 Å, Cr at 2.3 Å", "on_the_relaxed_bare_face": "each element's outermost atom lies at a depth of 0.0 Å for Cr and 0.4 Å for O", "space_group_note": "The group is that without the spins. The cell was relaxed in a magnetic order of lower symmetry.", "hse06_gap_eV": 4.54, "r2scan_rvv10_gap_without_spin_orbit_coupling_eV": 2.59, "spin_orbit_coupling_included": false, "bare_ionisation_energy_eV": 6.2, "bare_electron_affinity_eV": 1.66}, "film": {"formula": "Fe2O3", "space_group": "R-3c", "lattice_lengths_A": [4.993, 4.993, 13.698], "face": "(0001)", "cells_in_the_ending": 1, "outer_planes_before_relaxing": "Fe, O₃ at 0.8 Å, Fe at 1.7 Å, Fe at 2.3 Å", "on_the_relaxed_bare_face": "each element's outermost atom lies at a depth of 0.0 Å for Fe and 0.4 Å for O", "space_group_note": "The group is that without the spins. The cell was relaxed in a magnetic order of lower symmetry.", "note": "The lattice lengths are the unstrained crystal's, and the bare levels the strained film's.", "hse06_gap_eV": 3.44, "r2scan_rvv10_gap_without_spin_orbit_coupling_eV": 1.54, "spin_orbit_coupling_included": false, "bare_ionisation_energy_eV": 5.66, "bare_electron_affinity_eV": 2.21}, "fit": "1 cell of Fe₂O₃(0001) on 1 of Cr₂O₃(0001), with [11-20] along [1-210], in 21.2 Å² and 90 atoms; the film is strained by −1.0% and −1.0% in the plane and +0.6% along its normal", "values": {"valence_offset_eV": -0.36, "conduction_offset_eV": -1.46, "work_of_separation_J_per_m2": 3.59, "shortest_distance_across_A": 2.04, "interface_dipole_eV": -0.91, "alignment": "staggered (type II), with the lower conduction edge in Fe₂O₃ and the higher valence edge in Cr₂O₃"}, "standard_errors": {}, "definitions": {"valence_offset_eV": "The film's valence edge less the substrate's.", "conduction_offset_eV": "The film's conduction edge less the substrate's.", "work_of_separation_J_per_m2": "The energy to part the interface into two relaxed slabs, with the film still strained.", "shortest_distance_across_A": "The shortest distance between an atom of the substrate and one of the film.", "interface_dipole_eV": "How far joining raises the film's levels against the substrate's, from where a common vacuum level puts them."}, "search": ["the learned potential PET-MAD, with D3's dispersion, relaxed 32 placings, and has a work of separation of 2.98 J/m² for this one", "Cr₂O₃ ends, before relaxing and in one cell of its face, in Cr, O₃ at 0.9 Å, Cr at 1.9 Å, Cr at 2.3 Å", "Fe₂O₃ ends, before relaxing and in one cell of its face, in Fe, O₃ at 0.8 Å, Fe at 1.7 Å, Fe at 2.3 Å", "the potential has no spin, and was given Ga in place of Cr and Ga in place of Fe"], "other_endings": [], "bonding": "shortest distance across 2.04 Å (O–Cr, the film's atom first); contacts within 1.17 times their covalent radii and 0.7 Å of both atoms' shortest: O–Cr 14.2 per nm² at 2.04 Å, Fe–O 14.2 per nm² at 2.09–2.10 Å, Fe–Cr 4.7 per nm² at 2.71 Å", "magnetism": ["bulk Cr₂O₃ is antiferromagnetic, with 2.8 µB on Cr, which came lowest from 10 collinear starts in VASP's r²SCAN before it was relaxed, by 23 meV for each magnetic atom; longer and non-collinear orders weren't tried, and the real crystal's may differ", "in our DFT code's spheres, which differ from VASP's, its magnetic atoms nearest the interface have 2.3 µB on Cr, against 2.1 µB on Cr at the bare face; inside the slab they have 2.3 to 2.4 µB on Cr", "Cr₂O₃'s cells are counted as magnetic ones, and its slab's moments needn't cancel", "bulk Fe₂O₃ is antiferromagnetic, with 3.9 µB on Fe, which came lowest from 10 collinear starts in VASP's r²SCAN before it was relaxed, by 102 meV for each magnetic atom; longer and non-collinear orders weren't tried, and the real crystal's may differ", "in our DFT code's spheres, which differ from VASP's, its magnetic atoms nearest the interface have 3.7 µB on Fe, against 3.3 µB on Fe at the bare face; inside the slab they have 3.7 µB on Fe", "Fe₂O₃'s cells are counted as magnetic ones, and its slab's moments needn't cancel", "with spins started as in the bulk, the joined cell has 0.0 µB, and its parts 0.0"], "moments_of_the_structures_atoms_bohr_magnetons": [2.07, -0.05, -0.05, -0.05, -2.23, 2.36, 0.0, 0.0, 0.0, -2.3, 2.3, 0.0, 0.0, 0.0, -2.33, 2.36, 0.0, 0.0, 0.0, -2.34, 2.34, 0.0, 0.0, 0.0, -2.34, 2.34, 0.0, 0.0, 0.0, -2.33, 2.34, 0.0, 0.0, 0.0, -2.34, 2.33, 0.07, 0.07, 0.07, -2.33, 3.3, -0.02, -0.02, -0.02, -3.61, -3.73, 0.03, 0.03, 0.03, 3.66, 3.67, 0.0, 0.0, 0.0, -3.68, -3.68, 0.0, 0.0, 0.0, 3.67, 3.67, -0.0, -0.0, -0.0, -3.69, -3.69, 0.0, 0.0, 0.0, 3.67, 3.67, -0.0, -0.0, -0.0, -3.69, -3.69, 0.0, 0.0, 0.0, 3.67, 3.67, -0.01, -0.01, -0.01, -3.67, -3.72, -0.07, -0.07, -0.07, 3.69], "structure": {"cell_A": [[4.943, 0.0, 0.0], [-2.472, 4.281, 0.0], [0.0, 0.0, 53.76]], "symbols": "Cr O O O Cr Cr O O O Cr Cr O O O Cr Cr O O O Cr Cr O O O Cr Cr O O O Cr Cr O O O Cr Cr O O O Cr Fe O O O Fe Fe O O O Fe Fe O O O Fe Fe O O O Fe Fe O O O Fe Fe O O O Fe Fe O O O Fe Fe O O O Fe Fe O O O Fe Fe O O O Fe", "substrate_atoms": 40, "positions_from_the_learned_potential_A": [[-0.0, 2.85, 7.44], [1.76, 2.92, 7.6], [4.12, 1.3, 7.6], [1.54, 0.07, 7.6], [2.47, 1.43, 8.51], [4.94, 0.0, 8.85], [3.23, 2.75, 9.85], [3.24, 0.11, 9.85], [0.94, 1.42, 9.85], [-0.0, 2.85, 10.71], [2.47, 1.43, 11.28], [-0.76, 1.54, 12.12], [-0.76, 4.17, 12.12], [1.52, 2.85, 12.12], [2.47, 4.28, 13.07], [-0.0, 2.85, 13.45], [0.76, 1.32, 14.39], [3.23, 2.96, 14.39], [0.95, 4.28, 14.39], [2.47, 1.43, 15.34], [2.47, 4.28, 15.72], [1.71, 0.11, 16.67], [1.71, 2.74, 16.67], [3.99, 1.43, 16.67], [-0.0, 2.85, 17.61], [2.47, 1.43, 17.99], [0.76, 4.17, 18.94], [0.76, 1.54, 18.94], [-1.52, 2.85, 18.94], [4.94, 0.0, 19.77], [-0.0, 2.85, 20.37], [1.72, 2.98, 21.19], [-0.75, 1.3, 21.19], [-0.97, 4.28, 21.19], [2.47, 1.43, 22.02], [4.94, 0.0, 22.61], [3.22, 2.73, 23.43], [3.22, 0.13, 23.43], [0.97, 1.43, 23.43], [-0.0, 2.85, 24.27], [4.94, 0.0, 46.32], [0.71, 4.22, 46.17], [0.82, 1.56, 46.17], [-1.54, 2.79, 46.17], [2.47, 1.43, 45.26], [-0.0, 2.85, 44.92], [1.71, 0.1, 43.91], [1.7, 2.75, 43.91], [4.0, 1.44, 43.91], [4.94, 0.0, 43.04], [2.47, 1.43, 42.5], [0.76, 1.28, 41.65], [3.2, 2.98, 41.65], [3.45, 0.02, 41.65], [-0.0, 2.86, 40.82], [4.94, 0.0, 40.19], [-0.77, 1.57, 39.36], [-0.73, 4.16, 39.36], [1.49, 2.84, 39.36], [2.47, 1.43, 38.5], [-0.0, 2.85, 37.91], [3.23, 2.71, 37.05], [3.2, 0.13, 37.05], [0.98, 1.45, 37.05], [4.94, 0.0, 36.23], [2.47, 1.43, 35.59], [1.71, 3.0, 34.77], [-0.73, 1.3, 34.77], [-0.98, 4.26, 34.77], [-0.0, 2.85, 33.91], [4.94, 0.0, 33.32], [0.76, 4.14, 32.46], [0.73, 1.55, 32.46], [-1.49, 2.87, 32.46], [2.47, 1.43, 31.64], [-0.0, 2.86, 31.0], [1.71, 0.15, 30.18], [1.74, 2.73, 30.18], [3.96, 1.41, 30.18], [4.94, 0.0, 29.34], [2.47, 1.43, 28.77], [0.75, 1.3, 27.93], [3.22, 2.98, 27.93], [3.44, 0.0, 27.93], [-0.0, 2.85, 27.1], [4.94, 0.0, 26.51], [-0.75, 1.55, 25.68], [-0.75, 4.15, 25.68], [1.5, 2.85, 25.68], [2.47, 1.43, 24.85]], "relaxed_positions_A": [[-0.0, 2.85, 7.44], [1.76, 2.92, 7.6], [4.12, 1.3, 7.6], [1.54, 0.07, 7.6], [2.47, 1.43, 8.51], [4.94, 0.0, 8.85], [3.23, 2.75, 9.85], [3.24, 0.11, 9.85], [0.94, 1.42, 9.85], [-0.0, 2.85, 10.71], [2.47, 1.43, 11.28], [-0.76, 1.54, 12.12], [-0.76, 4.17, 12.12], [1.52, 2.85, 12.12], [2.47, 4.28, 13.07], [0.0, 2.85, 13.45], [0.76, 1.32, 14.39], [3.23, 2.96, 14.39], [0.95, 4.28, 14.39], [2.47, 1.43, 15.34], [2.47, 4.28, 15.72], [1.71, 0.11, 16.67], [1.71, 2.74, 16.67], [3.99, 1.43, 16.67], [0.0, 2.85, 17.61], [2.47, 1.43, 17.99], [0.76, 4.17, 18.94], [0.76, 1.54, 18.94], [-1.52, 2.85, 18.94], [4.94, -0.0, 19.87], [-0.0, 2.85, 20.25], [1.71, 2.96, 21.18], [-0.77, 1.32, 21.18], [-0.95, 4.29, 21.18], [2.47, 1.43, 22.14], [4.94, 0.0, 22.48], [3.24, 2.75, 23.43], [3.23, 0.1, 23.43], [0.94, 1.43, 23.43], [-0.0, 2.85, 24.34], [4.94, 0.0, 46.47], [0.71, 4.22, 46.32], [0.82, 1.56, 46.32], [-1.54, 2.79, 46.32], [2.47, 1.43, 45.41], [-0.0, 2.85, 45.07], [1.71, 0.1, 44.06], [1.7, 2.75, 44.06], [4.0, 1.44, 44.06], [4.94, 0.0, 43.19], [2.47, 1.43, 42.65], [0.76, 1.28, 41.8], [3.2, 2.98, 41.8], [3.45, 0.02, 41.8], [-0.0, 2.86, 40.97], [4.94, 0.0, 40.34], [-0.77, 1.57, 39.51], [-0.73, 4.16, 39.51], [1.49, 2.83, 39.51], [2.47, 1.43, 38.66], [-0.0, 2.85, 38.06], [3.23, 2.71, 37.21], [3.2, 0.13, 37.2], [0.98, 1.45, 37.21], [4.94, 0.0, 36.38], [2.47, 1.43, 35.74], [1.71, 3.0, 34.92], [-0.73, 1.3, 34.92], [-0.98, 4.26, 34.92], [-0.0, 2.85, 34.06], [4.94, 0.0, 33.47], [0.76, 4.14, 32.61], [0.73, 1.55, 32.61], [-1.49, 2.87, 32.61], [2.47, 1.43, 31.79], [-0.0, 2.85, 31.15], [1.71, 0.15, 30.33], [1.74, 2.73, 30.33], [3.96, 1.41, 30.33], [4.94, 0.0, 29.47], [2.47, 1.43, 28.87], [0.76, 1.32, 28.02], [3.23, 2.96, 28.02], [3.42, 0.0, 28.02], [-0.0, 2.85, 27.17], [4.94, 0.0, 26.57], [-0.75, 1.54, 25.7], [-0.76, 4.16, 25.7], [1.51, 2.86, 25.7], [2.47, 1.43, 24.86]], "largest_force_eV_per_A": 0.031}, "run_times": ["structure search with the learned potential PET-MAD and D3 (90 atoms): 183 s on 16 vCPUs (Intel Xeon).", "r²SCAN+rVV10 potentials and edges of a bulk crystal in our DFT code, 2 runs (10 atoms): 8 to 21 s each on 16 vCPUs (AMD EPYC).", "HSE06 band edges of a bulk crystal in our DFT code, 2 runs (10 atoms): 16 to 43 s each on 16 vCPUs (AMD EPYC, Intel Xeon).", "r²SCAN+rVV10 relaxation of a slab in our DFT code, 3 runs (40 to 90 atoms): 192 to 735 s each on 16 vCPUs (AMD EPYC, Intel Xeon).", "r²SCAN+rVV10 single point of a slab in our DFT code, 3 runs (40 to 90 atoms): 55 to 479 s each on 16 vCPUs (AMD EPYC, Intel Xeon)."]}